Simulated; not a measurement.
{"property": "energy of slip along a plane", "host": "NbAs", "host_structure": "NbAs-type", "slip": "slip by [1 0 0] on (0 1 0)", "series": ["The slip by [1 0 0] on (0 1 0) in NbAs-type crystals", "Slip in NbAs-type NbAs"], "definition": "It's the generalised stacking-fault energy: the excess over the perfect crystal, for each unit of area, as the crystal above a plane slips on that below. Its highest value is the unstable fault energy, and isn't a dislocation's Peierls barrier. On the straight path the atoms and the cell relax only along the normal. Its second half mirrors its first. On the free path they also relax sideways, at right angles to the vector. No atom relaxes along the vector, and the plane keeps its smallest cell, so a lower route may exist. This slip was chosen for its wide gap and short vector, and needn't be one that the crystal uses. Where the plane has unlike gaps between its layers of atoms, the curve is for one of them, which the structure shows.", "method": "r²SCAN, with plane waves and PAW, in a leaning periodic cell of 52 atoms with no vacuum, and one slip plane in its 22 Å. The learned potential PET-MAD mapped 143 shifts, up to 1.2 Å to either side of the straight path. Its lowest route gave the free path's starts. The plane waves faded out smoothly about a cutoff of 390 eV, with Gaussian smearing of 0.2 eV, and energies are taken to zero width. It was relaxed on 10×3×1 (generalised) k-points, and its energy is on 16×5×2 (generalised). The DFT code's search for lower electronic states ran on each final structure, on the coarser mesh, and included magnetic ones. PBEsol, RPBE and LDA repeated the highest points as single points on r²SCAN's structures, at 300, 300 and 300 eV. The structures were scaled by 0.992 for PBEsol, 1.008 for RPBE and 0.986 for LDA, which brings the pure host to that functional's own volume. There is no spin–orbit coupling, and no vibration or temperature. Neighbours are listed out to 3.20 Å, or to 1.22 times the nearest one's distance if that is more.", "known_errors": "The energy of slip hasn't been checked against measurements. Cells half as long again moved six curves' tops by 0.3% on average. A search on a wider grid, with about four times the points, found no lower unbroken path for any of 20 curves drawn at random.", "geometry_r2SCAN": {"vector_in_the_printed_cells_ang": [-3.458, 0.0, 0.0], "its_length_ang": 3.458, "gap_between_the_atomic_planes_ang": 1.729}, "straight_path": {"highest_energy_mJ_per_m2": {"r2SCAN": 2295, "PBEsol": 2452, "RPBE": 2091, "LDA": 2529}, "agreement": "The methods agree on the sign. They span 438, or 19% of their mean size.", "its_share_of_the_vector": 0.5, "steepest_slope_r2SCAN_GPa": 23.74, "curve_r2SCAN": {"share_of_the_vector": [0.083, 0.167, 0.25, 0.333, 0.417, 0.5], "energy_mJ_per_m2": [339, 998, 1580, 1983, 2218, 2295], "restoring_stress_GPa": [20.25, 22.72, 16.98, 10.69, 5.08, 0.0], "expansion_along_the_normal_ang": [0.06, 0.18, 0.32, 0.43, 0.51, 0.54], "shortest_distance_across_the_plane_ang": ["As–Nb 2.50", "Nb–As 2.48", "Nb–As 2.49", "Nb–As 2.50", "Nb–As 2.51", "Nb–As 2.51"]}, "at_the_highest_point_r2SCAN": {"on_the_coarser_mesh_mJ_per_m2": 2284, "nearest_inequivalent_atoms": [{"element": "As", "height_ang": 1.08, "neighbours_ang": "1 Nb at 2.513, 2 Nb at 2.644, 1 Nb at 2.658", "bader_charge_e": -1.02}, {"element": "Nb", "height_ang": 1.15, "neighbours_ang": "1 As at 2.547, 2 As at 2.594, 1 As at 2.612", "bader_charge_e": 1.09}, {"element": "As", "height_ang": 1.17, "neighbours_ang": "1 Nb at 2.547, 2 Nb at 2.598, 2 Nb at 2.624", "bader_charge_e": -1.14}, {"element": "Nb", "height_ang": 1.21, "neighbours_ang": "1 As at 2.513, 2 As at 2.577, 2 As at 2.624", "bader_charge_e": 1.18}, {"element": "As", "height_ang": 2.82, "neighbours_ang": "2 Nb at 2.594, 2 Nb at 2.624, 2 Nb at 2.654", "bader_charge_e": -1.18}, {"element": "Nb", "height_ang": 2.83, "neighbours_ang": "2 As at 2.624, 2 As at 2.636, 2 As at 2.644", "bader_charge_e": 1.14}], "cell_ang": [[3.458, 0.0, 0.0], [0.0, 11.762, 0.0], [0.0, -5.881, 23.017]], "atoms_ang": ["Nb 1.729 5.876 0.837", "Nb 0.000 2.936 0.834", "As 1.729 10.790 0.831", "As 0.000 7.850 0.832", "Nb 0.000 -0.005 2.557", "Nb 1.729 8.817 2.560", "As 0.000 4.909 2.567", "As 1.729 1.969 2.565", "Nb 1.729 5.876 4.307", "Nb 0.000 2.936 4.305", "As 1.729 -0.972 4.282", "As 0.000 7.850 4.290", "Nb 0.000 -0.005 5.998", "Nb 1.729 8.817 6.010", "As 0.000 4.909 6.031", "As 1.729 1.969 6.019", "Nb 1.729 5.876 7.770", "Nb 0.000 2.936 7.740", "As 1.729 -0.972 7.739", "As 0.000 7.850 7.775", "Nb 0.000 -0.005 9.387", "Nb 1.729 8.817 9.450", "As 0.000 4.909 9.521", "As 1.729 1.969 9.422", "Nb 0.000 5.876 11.841", "Nb 1.729 2.936 11.777", "As 0.000 -0.972 11.706", "As 1.729 7.850 11.806", "Nb 1.729 -0.005 13.457", "Nb 0.000 -2.945 13.487", "As 1.729 4.909 13.488", "As 0.000 1.969 13.452", "Nb 0.000 5.876 15.230", "Nb 1.729 2.936 15.218", "As 0.000 -0.972 15.197", "As 1.729 7.850 15.208", "Nb 1.729 -0.005 16.920", "Nb 0.000 -2.945 16.923", "As 1.729 4.909 16.945", "As 0.000 1.969 16.938", "Nb 0.000 5.876 18.671", "Nb 1.729 2.936 18.668", "As 0.000 -0.972 18.660", "As 1.729 -3.912 18.662", "Nb 1.729 -0.005 20.391", "Nb 0.000 -2.945 20.393", "As 1.729 4.909 20.396", "As 0.000 1.969 20.395", "Nb 0.000 5.876 22.122", "Nb 1.729 2.936 22.122", "As 0.000 -0.972 22.122", "As 1.729 -3.912 22.122"]}}, "free_path": {"highest_energy_mJ_per_m2": {"r2SCAN": 2040, "PBEsol": 2129, "RPBE": 1841, "LDA": 2193}, "agreement": "The methods agree on the sign. They span 352, or 17% of their mean size.", "its_share_of_the_vector": 0.42, "curve_r2SCAN": {"share_of_the_vector": [0.083, 0.167, 0.25, 0.333, 0.417, 0.5, 0.583, 0.667, 0.75, 0.833, 0.917], "energy_mJ_per_m2": [328, 951, 1492, 1864, 2040, 2025, 2040, 1864, 1492, 951, 328], "restoring_stress_GPa": [19.5, 21.1, 15.64, 9.32, 0.27, 0.0, -0.27, -9.32, -15.64, -21.1, -19.5], "expansion_along_the_normal_ang": [0.05, 0.17, 0.28, 0.36, 0.38, 0.37, 0.38, 0.36, 0.28, 0.17, 0.05], "move_to_the_side_ang": [0.0, 0.0, 0.0, -0.01, 0.55, 0.72, 0.55, -0.01, 0.0, 0.0, 0.0], "shortest_distance_across_the_plane_ang": ["As–Nb 2.51", "As–Nb 2.49", "As–Nb 2.50", "Nb–As 2.50", "As–Nb 2.48", "As–Nb 2.48", "As–Nb 2.48", "Nb–As 2.50", "As–Nb 2.50", "As–Nb 2.49", "As–Nb 2.51"]}, "at_the_highest_point_r2SCAN": {"on_the_coarser_mesh_mJ_per_m2": 2036, "nearest_inequivalent_atoms": [{"element": "As", "height_ang": -1.08, "neighbours_ang": "1 Nb at 2.475, 1 Nb at 2.516, 2 Nb at 2.686, 2 As at 3.142", "bader_charge_e": -0.95}, {"element": "Nb", "height_ang": -1.03, "neighbours_ang": "1 As at 2.540, 2 As at 2.575, 2 As at 2.611", "bader_charge_e": 1.12}, {"element": "Nb", "height_ang": -0.87, "neighbours_ang": "1 As at 2.591, 1 As at 2.629, 1 As at 2.642, 2 As at 2.686, 1 As at 2.996", "bader_charge_e": 1.18}, {"element": "As", "height_ang": 0.98, "neighbours_ang": "1 Nb at 2.540, 1 Nb at 2.629, 1 Nb at 2.642, 2 Nb at 2.655, 1 Nb at 2.996", "bader_charge_e": -1.22}, {"element": "As", "height_ang": 1.01, "neighbours_ang": "2 Nb at 2.600, 1 Nb at 2.629, 2 Nb at 2.637", "bader_charge_e": -1.07}, {"element": "Nb", "height_ang": 1.19, "neighbours_ang": "1 As at 2.524, 1 As at 2.573, 2 As at 2.582", "bader_charge_e": 1.02}], "cell_ang": [[3.458, 0.0, 0.0], [0.0, 11.762, 0.0], [0.288, 5.327, 22.855]], "atoms_ang": ["Nb 1.729 5.668 1.010", "Nb 3.458 2.731 1.007", "As 1.729 10.569 1.038", "As 3.458 7.637 1.032", "Nb 3.458 11.529 2.771", "Nb 1.729 8.586 2.769", "As 3.458 4.718 2.741", "As 1.729 1.750 2.725", "Nb 1.729 5.686 4.485", "Nb 3.458 2.736 4.446", "As 1.729 10.524 4.495", "As 3.458 7.651 4.540", "Nb 3.458 11.495 6.201", "Nb 1.729 8.580 6.318", "As 3.458 4.735 6.214", "As 1.729 1.685 6.075", "Nb 1.729 5.609 8.020", "Nb 3.458 2.645 7.735", "As 1.729 10.602 7.969", "As 3.458 7.638 8.139", "Nb 3.458 11.565 9.673", "Nb 1.729 8.802 9.833", "As 3.458 4.315 9.617", "As 1.729 13.459 9.442", "Nb 0.288 5.062 11.959", "Nb 2.017 13.981 11.894", "As 0.288 10.030 11.676", "As 2.017 6.988 11.712", "Nb 2.017 10.996 13.443", "Nb 0.288 8.045 13.399", "As 2.017 4.135 13.612", "As 0.288 12.989 13.536", "Nb 0.288 5.133 15.299", "Nb 2.017 13.922 15.304", "As 0.288 10.021 15.172", "As 2.017 7.107 15.177", "Nb 2.017 10.978 16.920", "Nb 0.288 8.060 16.914", "As 2.017 4.149 17.004", "As 0.288 12.948 17.002", "Nb 0.288 5.122 18.718", "Nb 2.017 13.928 18.719", "As 0.288 10.022 18.664", "As 2.017 7.097 18.667", "Nb 2.017 10.986 20.402", "Nb 0.288 8.055 20.402", "As 2.017 15.909 20.438", "As 0.288 12.959 20.437", "Nb 0.288 5.110 22.166", "Nb 2.017 13.930 22.162", "As 0.288 10.026 22.134", "As 2.017 7.087 22.137"]}}, "perfect_crystal_r2SCAN": {"space_group": "I4_1md (109)", "unstrained_cell_to_which_the_indices_refer": {"a_ang": 3.458, "b_ang": 3.458, "c_ang": 11.762, "alpha": 90.0, "beta": 90.0, "gamma": 90.0}, "bulk_modulus_at_fixed_shape_and_sites_GPa": 173, "atoms": [{"element": "Nb", "neighbours_ang": "2 As at 2.624, 4 As at 2.630", "bader_charge_e": 1.12}, {"element": "As", "neighbours_ang": "2 Nb at 2.624, 4 Nb at 2.630", "bader_charge_e": -1.12}]}, "run_times": ["r²SCAN relaxation of the perfect crystal, in the DFT code (4 atoms): 133 s on 8 vCPUs (AMD EPYC).", "a search of paths of slip on the learned potential PET-MAD (32 atoms): 69 s on 16 vCPUs (AMD EPYC).", "r²SCAN single points of the perfect crystal, in the DFT code (52 atoms): 1,109 s on 8 vCPUs (AMD EPYC 9755).", "r²SCAN relaxations and single points along a slip, in the DFT code, 18 runs (52 atoms): 369 to 2,738 s each on 16 vCPUs (AMD EPYC, AMD EPYC 9755, Intel Xeon).", "PBEsol search for the perfect crystal's volume, in the DFT code (4 atoms): 77 s on 8 vCPUs (Intel Xeon).", "PBEsol single points on r²SCAN's structures, in the DFT code (52 atoms): 783 s on 16 vCPUs (Intel Xeon).", "RPBE search for the perfect crystal's volume, in the DFT code (4 atoms): 80 s on 8 vCPUs (Intel Xeon).", "RPBE single points on r²SCAN's structures, in the DFT code (52 atoms): 1,107 s on 16 vCPUs (Intel Xeon).", "LDA search for the perfect crystal's volume, in the DFT code (4 atoms): 76 s on 8 vCPUs (Intel Xeon).", "LDA single points on r²SCAN's structures, in the DFT code (52 atoms): 391 s on 16 vCPUs (AMD EPYC)."]}